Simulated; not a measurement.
{"property": "how strain changes a point defect's energies", "host": "α-Al2O3", "formula": "Al2O3", "defect": "Ga on a site of Al paired with N on a site of O", "symbol": "Ga_Al–N_O", "method": "Plane-wave PAW DFT, in a supercell of 190 sites with one k-point away from Γ, Gaussian smearing of 0.01 eV and no symmetry, at 0 K and without vibrations, dispersion or spin–orbit coupling. Each charge starts from its own lowest site, structure and spin, which a search of many sites, rebonded shapes and random moves had found in r²SCAN and HSE06, without strain and with an older build. HSE06 relaxed the atoms to 0.005 eV/Å without strain, and to 0.01 at each strain of the series. DD-r²SCAN and r²SCAN each moved the atoms again, without strain. Each method has its own lattice and elastic constants, and its cutoff's middle is 510 eV in HSE06, 570 eV in DD-r²SCAN and 570 eV in r²SCAN. DD-r²SCAN is a dielectric-dependent global hybrid on r²SCAN, whose 32.2% of exact exchange is the inverse of r²SCAN's optical permittivity. G₀W₀ gives only the slope of the host's gap, on r²SCAN's orbitals and lattice and among 4×4×4 k-points. Each relaxed cell was searched for lower electronic states, with an open shell's net spin held. A strained one starts from the unstrained structure and magnetic order, so another form may come lower under strain. Dipoles come from the stress less the perfect supercell's, averaged over the defect's own symmetry. Charged formation energies have Kumagai and Oba's correction, with r²SCAN's static permittivity and its slope in the strain. Their dipoles take the band edge's own slope, in place of the program's estimated offset.", "known_error": "Against measurements, and as a share of their mean size, HSE06 missed the volumes of 12 dopants in Si, Ge, GaAs and diamond by 20% on average, the pressure shifts of 16 levels in Si, Ge, GaAs and InP by 19%, and the traceless dipoles of 6 defects in Si and diamond by 26%, with every clear sign right. Most of those levels' shifts are largely the band's own. No other host was checked, and so no oxide or nitride.", "definitions": "Strain and stress are positive in tension. The conventional cell's a lies along x and its b in the plane of x and y, and tensors are listed as xx, yy, zz, yz, xz and xy. The elastic dipole is minus the formation energy's slope in the strain, with the atoms' chemical potentials fixed. The relaxation volume is that energy's slope in the pressure, where 1 Å³ is 6.24 meV/GPa. It's the crystal's change of volume at a fixed number of sites. An atom's listed neighbours are only its nearest, and may leave out bonds that are over about a tenth longer. A charged defect's values depend on where its electrons go, and have the Fermi level tied to the valence band's top unless they name the conduction band. Where a strain splits either edge, dipoles and slopes take its mean, while the series takes the highest valence state and the lowest conduction one. Under biaxial strain the crystal is a film on the named plane with a free face, and under uniaxial stress a bar along the named direction with free sides, both by linear elasticity. Slopes are for the printed orientation under each equivalent plane or direction. The series takes at each sign the one that lowers the energy most, as if the defect could turn. Each charge is oriented and turned by itself, so the difference of two charges' printed slopes needn't be a level's. The values hold only for the printed form and its copies under the host's symmetry. Any form on an unlike site or along an unlike bond wasn't strained, though it can lie close in energy and have slopes of the other sign.", "notes": ["At the charge +1: Another spin lay close in the search, so the spin is uncertain.", "By the search it can also take the charge +2, +3 and +4, at which it wasn't strained.", "All the methods share a supercell and k-point that needn't have the host's symmetry. Where an unpaired electron has nearly equal orbitals to choose from, that can pick one or turn the dipole."], "host_crystal": {"space_group": "R-3c", "a_b_c_Å": {"HSE06": [4.753, 4.753, 12.98], "DD-r²SCAN": [4.719, 4.719, 12.89], "r²SCAN": [4.759, 4.759, 12.996]}, "volume_per_atom_Å3": {"HSE06": 8.46, "DD-r²SCAN": 8.29, "r²SCAN": 8.5}, "bulk_modulus_GPa": {"HSE06": 258, "DD-r²SCAN": 277, "r²SCAN": 255}, "elastic_constants_in_HSE06_GPa": {"C11": 500, "C12": 166, "C13": 121, "C14": 21, "C24": -21, "C33": 503, "C44": 150, "C56": 21, "C66": 167}, "band_gap_eV": {"HSE06": 8.17, "DD-r²SCAN": 10.51, "r²SCAN": 7.15}, "gap_under_pressure_meV_per_GPa": {"HSE06": 51.3, "DD-r²SCAN": 50.2, "r²SCAN": 49.6, "G₀W₀": 56.8}, "dipole_to_add_per_unit_charge_for_the_conduction_band_in_HSE06_eV": [17.6, 17.6, 5.3, 0.0, 0.0, 0.0]}, "states": [{"charge": 1, "net_spin_μB": 0, "structure_in_HSE06": {"point_group_within_0.1_Å": "1", "in_words": "One N has 1 O at 1.58 Å, 2 Al at 1.92 to 1.97 Å and 1 Ga at 1.96 Å, and lies 0.41 Å from a site of O, which in the perfect crystal has 4 neighbours at a mean 1.91 Å. One Ga has 5 O at 1.89 to 2.08 Å, 1 N at 1.96 Å and 1 Al at 2.67 Å, and lies on a site of Al, which in the perfect crystal has 6 neighbours at a mean 1.91 Å. The host's other largest moves are O by 0.78 Å.", "nearest_atoms_Å": ["N -0.47 -0.81 -0.28", "Ga 0.47 0.81 0.28", "O -1.01 -1.57 1.00", "O -0.46 2.23 -0.57", "O 2.19 0.90 -0.56", "Al -1.98 -0.56 -1.43", "Al 0.76 -1.96 0.75", "O 1.27 2.08 1.65", "O -0.97 0.93 1.70", "O 1.30 -0.48 1.67", "Al 0.54 0.82 2.94"]}, "Bader_charges_and_volumes_in_HSE06": "N -1.25 e and 10.9 Å³; Ga +1.99 e and 6.9 Å³; the perfect host's Al +2.59 e and 3.1 Å³; the perfect host's O -1.72 e and 12.0 Å³", "elastic_dipole_eV": {"HSE06": [10.6, 9.7, 10.5, 3.7, 3.7, -1.9], "DD-r²SCAN": [10.9, 9.9, 10.5, 4.0, 4.1, -2.0], "r²SCAN": [10.7, 9.7, 10.7, 3.9, 3.7, -1.8]}, "relaxation_volume_Å3": {"HSE06": 6.4, "DD-r²SCAN": 6.1, "r²SCAN": 6.5}, "relaxation_volume_with_the_Fermi_level_at_the_conduction_band_Å3": {"HSE06": 14.6, "DD-r²SCAN": 14.1, "r²SCAN": 14.5}, "slopes_of_the_formation_energy": {"meV_per_%_of_biaxial_strain": {"(0 0 1)": {"HSE06": -152, "DD-r²SCAN": -158, "r²SCAN": -153}}, "meV_per_%_of_strain_under_uniaxial_stress": {"[1 0 0]": {"HSE06": -52, "DD-r²SCAN": -55, "r²SCAN": -53}, "[0 1 0]": {"HSE06": -82, "DD-r²SCAN": -85, "r²SCAN": -81}, "[1 1 0]": {"HSE06": -26, "DD-r²SCAN": -27, "r²SCAN": -28}}}}, {"charge": 0, "net_spin_μB": 1, "structure_in_HSE06": {"point_group_within_0.04_Å": "1", "in_words": "One Ga has 1 N at 1.89 Å and 5 O at 1.90 to 2.08 Å, and lies on a site of Al, which in the perfect crystal has 6 neighbours at a mean 1.91 Å. One N has 3 Al at 1.88 to 2.03 Å and 1 Ga at 1.89 Å, and lies on a site of O, which in the perfect crystal has 4 neighbours at a mean 1.91 Å. The largest moments, in μB, are 0.70 on N.", "nearest_atoms_Å": ["Ga 0.85 0.05 -0.41", "N -0.85 -0.05 0.41", "Al -1.56 1.46 1.29", "O 1.61 1.59 0.41", "O 1.79 -1.40 0.40", "Al -1.62 -1.35 1.73", "O 2.31 0.01 -1.80", "Al -1.52 -1.41 -0.93", "O 0.12 1.33 -1.82", "O 0.09 -1.27 -1.83"]}, "Bader_charges_and_volumes_in_HSE06": "Ga +1.99 e and 6.7 Å³; N -1.57 e and 12.3 Å³", "elastic_dipole_eV": {"HSE06": [7.8, 10.0, 7.4, 1.6, -2.4, 1.1], "DD-r²SCAN": [8.1, 10.4, 7.8, 1.7, -2.6, 1.2], "r²SCAN": [7.7, 9.8, 7.2, 1.5, -2.4, 1.0]}, "relaxation_volume_Å3": {"HSE06": 5.2, "DD-r²SCAN": 5.1, "r²SCAN": 5.1}, "slopes_of_the_formation_energy": {"meV_per_%_of_biaxial_strain": {"(0 0 1)": {"HSE06": -143, "DD-r²SCAN": -148, "r²SCAN": -141}}, "meV_per_%_of_strain_under_uniaxial_stress": {"[1 0 0]": {"HSE06": -33, "DD-r²SCAN": -34, "r²SCAN": -33}, "[0 1 0]": {"HSE06": -43, "DD-r²SCAN": -44, "r²SCAN": -43}, "[1 1 0]": {"HSE06": -75, "DD-r²SCAN": -79, "r²SCAN": -74}}}}, {"charge": -1, "net_spin_μB": 0, "structure_in_HSE06": {"point_group_within_0.1_Å": "1", "in_words": "One Ga has 1 N at 1.82 Å, 2 O at 1.91 to 1.92 Å and 3 O at 2.12 to 2.13 Å, and lies 0.15 Å from a site of Al, which in the perfect crystal has 6 neighbours at a mean 1.91 Å. One N has 3 Al at 1.82 to 1.89 Å and 1 Ga at 1.82 Å, and lies on a site of O, which in the perfect crystal has 4 neighbours at a mean 1.91 Å.", "nearest_atoms_Å": ["Ga 0.36 0.76 0.35", "N -0.36 -0.76 -0.35", "Al -1.98 -0.58 -1.16", "Al 0.36 -1.92 -1.65", "Al 0.37 -1.91 0.95", "O -0.58 2.26 -0.36", "O 2.13 0.93 -0.37", "O -1.11 0.84 1.88", "O 1.14 2.08 1.83", "O 1.14 -0.49 1.89"]}, "Bader_charges_and_volumes_in_HSE06": "Ga +1.94 e and 7.0 Å³; N -2.19 e and 13.0 Å³", "elastic_dipole_eV": {"HSE06": [13.9, 12.8, 3.3, -0.1, 0.2, 0.5], "DD-r²SCAN": [14.4, 13.2, 3.6, -0.1, 0.3, 0.5], "r²SCAN": [13.7, 12.5, 3.0, -0.2, 0.2, 0.5]}, "relaxation_volume_Å3": {"HSE06": 6.1, "DD-r²SCAN": 5.9, "r²SCAN": 6.0}, "relaxation_volume_with_the_Fermi_level_at_the_conduction_band_Å3": {"HSE06": -2.1, "DD-r²SCAN": -2.2, "r²SCAN": -2.0}, "slopes_of_the_formation_energy": {"meV_per_%_of_biaxial_strain": {"(0 0 1)": {"HSE06": -251, "DD-r²SCAN": -259, "r²SCAN": -248}}, "meV_per_%_of_strain_under_uniaxial_stress": {"[1 0 0]": {"HSE06": -96, "DD-r²SCAN": -99, "r²SCAN": -96}, "[0 1 0]": {"HSE06": -78, "DD-r²SCAN": -82, "r²SCAN": -78}, "[1 1 0]": {"HSE06": -90, "DD-r²SCAN": -93, "r²SCAN": -89}}}}], "levels": [{"transition": "(+1/0)", "above_the_valence_band_eV": {"HSE06": 1.31, "DD-r²SCAN": 2.02, "r²SCAN": 0.34}, "growth_of_its_distance_from_the_valence_band_meV_per_GPa": {"HSE06": -7, "DD-r²SCAN": -6, "r²SCAN": -9}, "growth_of_its_distance_from_the_conduction_band_meV_per_GPa": {"HSE06": 59, "DD-r²SCAN": 56, "r²SCAN": 58}}, {"transition": "(0/-1)", "above_the_valence_band_eV": {"HSE06": 2.71, "DD-r²SCAN": 3.93, "r²SCAN": 2.0}, "growth_of_its_distance_from_the_valence_band_meV_per_GPa": {"HSE06": 5, "DD-r²SCAN": 5, "r²SCAN": 5}, "growth_of_its_distance_from_the_conduction_band_meV_per_GPa": {"HSE06": 46, "DD-r²SCAN": 45, "r²SCAN": 44}}], "agreement_of_the_methods": "Each of the defect's volumes and slopes has 3 methods. Of the 21 that aren't close to zero, they agree on every sign, and their range is a median 4% of the largest size. They agree on the order of the charges' volumes.", "series_in_HSE06": {"hydrostatic_pressure": {"volume_change_%": [-1.5, 0.0, 1.5], "pressure_GPa": [3.99, 0.0, -3.74], "band_gap_eV": [8.369, 8.17, 7.973], "charge_+1": {"change_in_formation_energy_meV": [155, 0, -154], "the_same_at_the_conduction_band_meV": [354, 0, -351], "mean_distance_from_N_to_its_1_nearest_O_Å": [1.577, 1.58, 1.582], "mean_distance_from_Ga_to_its_5_nearest_O_Å": [1.98, 1.989, 1.998]}, "charge_0": {"change_in_formation_energy_meV": [127, 0, -124], "mean_distance_from_Ga_to_its_1_nearest_N_Å": [1.885, 1.894, 1.902], "mean_distance_from_N_to_its_3_nearest_Al_Å": [1.961, 1.972, 1.982]}, "charge_-1": {"change_in_formation_energy_meV": [148, 0, -145], "mean_distance_from_Ga_to_its_1_nearest_N_Å": [1.817, 1.824, 1.831], "mean_distance_from_N_to_its_3_nearest_Al_Å": [1.856, 1.864, 1.872]}, "(+1/0)_above_the_valence_band_eV": [1.285, 1.313, 1.343], "(0/-1)_above_the_valence_band_eV": [2.735, 2.714, 2.693]}, "biaxial_strain_on_(0 0 1)": {"strain_%": [-2.0, -1.0, 0.0, 1.0, 2.0], "stress_GPa": [-13.01, -6.29, 0.0, 5.88, 11.37], "volume_change_per_unit_strain": 1.52, "band_gap_eV": [8.594, 8.408, 8.17, 7.843, 7.519], "rise_of_the_valence_top_beyond_its_mean_slope_meV": [222, 88, 0, -2, -6], "charge_+1": {"change_in_formation_energy_meV": [524, 240, 0, -155, -316], "the_same_at_the_conduction_band_meV": [948, 477, 0, -482, -967], "mean_distance_from_N_to_its_1_nearest_O_Å": [1.579, 1.579, 1.58, 1.579, 1.578], "mean_distance_from_Ga_to_its_5_nearest_O_Å": [1.968, 1.978, 1.989, 1.999, 2.01]}, "charge_0": {"change_in_formation_energy_meV": [283, 142, 0, -143, -287], "mean_distance_from_Ga_to_its_1_nearest_N_Å": [1.879, 1.886, 1.894, 1.901, 1.909], "mean_distance_from_N_to_its_3_nearest_Al_Å": [1.946, 1.959, 1.972, 1.985, 1.998]}, "charge_-1": {"change_in_formation_energy_meV": [289, 166, 0, -247, -486], "mean_distance_from_Ga_to_its_1_nearest_N_Å": [1.808, 1.816, 1.824, 1.832, 1.841], "mean_distance_from_N_to_its_3_nearest_Al_Å": [1.847, 1.855, 1.864, 1.872, 1.881]}, "(+1/0)_above_the_valence_band_eV": [1.071, 1.216, 1.313, 1.324, 1.342], "(0/-1)_above_the_valence_band_eV": [2.72, 2.737, 2.714, 2.61, 2.515]}, "uniaxial_stress_along_[1 0 0]_unless_another_is_named": {"strain_%": [-1.0, 0.0, 1.0], "stress_GPa": [-4.3, 0.0, 4.23], "volume_change_per_unit_strain": 0.53, "band_gap_eV": [8.242, 8.17, 8.053], "rise_of_the_valence_top_beyond_its_mean_slope_meV": [40, 0, 0], "charge_+1": {"direction": ["[1 1 0]", null, "[0 1 0]"], "change_in_formation_energy_meV": [63, 0, -81], "the_same_at_the_conduction_band_meV": [135, 0, -198], "mean_distance_from_N_to_its_1_nearest_O_Å": [1.578, 1.58, 1.578], "mean_distance_from_Ga_to_its_5_nearest_O_Å": [1.987, 1.989, 1.994]}, "charge_0": {"direction": ["[1 0 0]", null, "[1 1 0]"], "change_in_formation_energy_meV": [32, 0, -74], "mean_distance_from_Ga_to_its_1_nearest_N_Å": [1.887, 1.894, 1.894], "mean_distance_from_N_to_its_3_nearest_Al_Å": [1.971, 1.972, 1.979]}, "charge_-1": {"direction": ["[0 1 0]", null, "[1 0 0]"], "change_in_formation_energy_meV": [39, 0, -96], "mean_distance_from_Ga_to_its_1_nearest_N_Å": [1.823, 1.824, 1.826], "mean_distance_from_N_to_its_3_nearest_Al_Å": [1.859, 1.864, 1.868]}, "(+1/0)_above_the_valence_band_eV": [1.282, 1.313, 1.32], "(0/-1)_above_the_valence_band_eV": [2.72, 2.714, 2.692]}}, "run_times": ["HSE06 relaxation and search for lower states of the perfect supercell, in the DFT code (190 atoms): 35 s on one H200.", "HSE06 relaxation and search for lower states, in the DFT code, 3 runs (190 atoms): 27 to 31 s each on one H100.", "HSE06 relaxations and searches for lower states under strain of the perfect supercell, in the DFT code (190 atoms): 43 s on one H100.", "HSE06 relaxations and searches for lower states under strain of the perfect supercell, in the DFT code, 4 runs (190 atoms): 38 to 74 s each on one H200.", "HSE06 relaxations and searches for lower states under strain, in the DFT code, 3 runs (190 atoms): 160 to 162 s each on one H100.", "DD-r²SCAN relaxation and search for lower states of the perfect supercell, in the DFT code (190 atoms): 36 s on one H200.", "DD-r²SCAN relaxation and search for lower states, in the DFT code, 3 runs (190 atoms): 34 to 38 s each on one H100.", "r²SCAN relaxation and search for lower states of the perfect supercell, in the DFT code (190 atoms): 118 s on 8 vCPUs (AMD EPYC).", "r²SCAN relaxation and search for lower states, in the DFT code, 3 runs (190 atoms): 131 to 249 s each on 8 vCPUs (AMD EPYC 9755)."]}